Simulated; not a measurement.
{"formula": "YAg4Al8", "space_group": "I4/mmm", "property": "plasma frequency and Fermi velocity", "method": {"name": "r²SCAN", "program": "The DFT code and BoltzTraP2 26.3.1", "known_error": "In our tests on 28 metals, its plasma frequencies missed the measured ones by 13% in the median and were mostly too high, most of all in the magnets Fe and FeSn, at 1.7 and 2.6 times the measured."}, "notes": ["BoltzTraP2 interpolated the bands from 1503 irreducible k-points. The sums over the Fermi surface are at 300 K, without spin–orbit coupling. The plasma frequency is Drude's, unscreened. All electrons are taken to have one mean free path λ, which isn't calculated. Correlations that make electrons heavier are left out."], "structure": {"cell": {"a": 9.089, "c": 5.459}, "sites": [["Y", "2a", 0, 0, 0], ["Ag", "8f", 0.25, 0.25, 0.25], ["Al", "8i", 0.3538, 0, 0], ["Al", "8j", 0.2836, 0.5, 0]], "relaxed_in": "r²SCAN", "starting_structure": "a guess, made by putting other elements into another crystal's structure, and relaxing or resizing it with learned potentials"}, "values": {"plasma_frequency_eV": 4.5, "rms_fermi_velocity_1e5_m_per_s": 7.17, "resistivity_times_mean_free_path_1e-16_ohm_m2": 18.5, "lowest_plasma_frequency_eV": 4.38, "highest_plasma_frequency_eV": 4.74, "resistivity_times_mean_free_path_along_best_axis_1e-16_ohm_m2": 17.0, "resistivity_times_mean_free_path_along_worst_axis_1e-16_ohm_m2": 19.3}, "ground_state": {"method": "r²SCAN", "program": "dft", "energy_above_hull_meV_per_atom": 25, "magnetic_order": "none"}, "notes_on_the_results": {"notes": ["The plasma frequency is 4.38 eV in the ab plane and 4.74 along c, with a root mean square of 4.50. On their own k-mesh, these sums have 0.26 states per eV and atom at the Fermi level.", "The resistivity times λ is 19.3 × 10⁻¹⁶ Ω m² in the ab plane and 17.0 along c, with a harmonic mean of 18.5."]}, "run_times": {"this_property": ["r²SCAN single point with band energies (13 atoms, 180 k-points, bands at 42 k-points): 19 s on 4 vCPUs (AMD EPYC).", "r²SCAN single point with band energies, 8 runs (13 atoms, 180 k-points): from 9 s (bands at 120 k-points) to 36 s (bands at 1,503 k-points) on 16 vCPUs (AMD EPYC), summing to 2.4 min.", "BoltzTraP2, band interpolation and Boltzmann transport, 5 runs (13 atoms, 6 bands): from 6 s (42 irreducible k-points) to 21 s (1,503 irreducible k-points) on 4 vCPUs (AMD EPYC), summing to 52 s.", "Together these used 44 vCPU-minutes."]}}